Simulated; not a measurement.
{"film": "amorphous In–Ga–Zn oxide (In:Ga:Zn = 1:4:1)", "defect": "one added O", "series": "Added O atoms in amorphous In–Ga–Zn oxide (In:Ga:Zn = 1:4:1), from site to site", "method": "Plane-wave PAW DFT in our DFT code, at the one k-point (¼, ¼, ¼) and at the film's own fixed lattice. r²SCAN found the structures, with the middle of a smooth cutoff at 330 eV in the searches and then at 540 eV. HSE06, DD-PBE0 and HISS are single points at those structures, at 510 eV. DD-PBE0 has 1/ε∞ = 0.294 of exact exchange, by the film's calculated ε∞, and HISS is a double range-separated hybrid. An even number of electrons was relaxed without spin, and then tested for a lower magnetic state in r²SCAN, but in the hybrids only at a peroxide's saddles with a narrow gap. \"HSE06, relaxed\" is no single point, but has each structure converged again in HSE06. At each charge DFT relaxed starting structures about the site. Where a first round of those gave a form of the wanted sort, with an even number of electrons, a learned potential proposed more. The lowest form of that sort was taken, which needn't be the lowest in the cell. Where hops were searched, it then settled, step by step, into any lower minimum that it reaches with its charge kept, either over less than 0.2 eV or, if that minimum is no hop away, by a way no higher than its lowest hop. The film wasn't annealed about it. At −2 the added O is an oxide ion like the rest, and is taken to be the one that is left over when all O are matched to the perfect film's sites by the least movement. At 0 two O are bonded, as a peroxide. The first starts lay within about 3.5 Å of the chosen O, and were followed wherever they relaxed to. The charge −1, which has one hole within 4.2 Å of the added O, was searched from their forms. A single hole counts as trapped if two atoms have at least 0.45 of its spin in r²SCAN, by Hirshfeld's moments. r²SCAN tends to spread a hole, and to distort the film too little about it. It may find none where a hybrid would, and the hybrids' single points may bind one too weakly. That, or a missed form, would make the correlation energy U too low. So a hole was also relaxed in HSE06 directly, with the metals pushed back from one O near the defect, and the spin set there. It began from r²SCAN's lowest minimum, or from the form with no hole, and r²SCAN's starts may include its result. In \"HSE06, relaxed\", levels and comparisons between sites take the lower of the two forms, unless that hole went over 4.2 Å away. Where it's over 0.1 eV the lower, those comparisons leave out the other methods' values that involve this charge, as a film's means always do. They leave out those values in every method where HSE06's hole didn't stay at the defect, and r²SCAN's lies over 0.2 eV above one that spread or went elsewhere. A hop moves the defect by over 1.5 Å, or changes which anions are bonded to each other. It keeps its charge all the way, and in r²SCAN has a barrier back of at least 0.15 eV. Ways on which the charge leaves for a band weren't aimed at, and don't count. An oxide ion often moves by pushing on the next, so any O within 3 Å of it may make that move. But where the spare's own place moves no more than 1.5 Å, it's called a rearrangement, and isn't ranked among the ion's hops. A peroxide's paths were searched without spin, so a lower one on which its two holes part would be missed. A hop's barrier is r²SCAN's highest saddle over the start, with no zero-point energy or correction for images. Where it has several, those within 0.1 eV of that one were tested too, and some lower ones, as where its prefactor is large. So was every saddle at which a peroxide's bond is over 1.6 Å long, or shared with a third O, as the hybrids raise those. Its rate adds the waiting time over any of them that lengthens the wait by a quarter or more in some method. An untested one may still be the slowest. A rate is along that one way, and counts no time in any minimum but the start. A hop's end may fall further. A single hop may be undone, so these aren't the activation energies of diffusion. Climbing-image nudged elastic bands (NEBs) ran towards the likeliest neighbouring minima. A saddle was sought at each hump, and any that converged was relaxed down both sides, until saddles, or NEBs with no hump, joined the two ends, or a few rounds had run. The lowest hops found are given, with each sort of end in turn. Rates are from harmonic transition-state theory with quantum modes and no thermal expansion, times Skodje and Truhlar's tunnelling factor for a parabolic barrier. A prefactor is one saddle's rate divided by exp(−barrier/kT), so it includes the zero-point energy, which the barrier leaves out. Every method's rate has r²SCAN's prefactor, in which any other mode within 15 cm⁻¹ of zero counts as 15. The modes are the whole cell's, at the lower cutoff. Structures and charges are r²SCAN's. A way that was still unjoined after a few rounds of NEBs was dropped, unless those put it under every joined hop, in which case more were run. In, Ga and Zn count as bonded to O, F or N within 2.65, 2.35 and 2.5 Å, and to Cl within 0.35 more. Two anions are bonded within 2.1 Å, or 2.3 with Cl. A metal's count of O leaves out an added O₂. Its bond to O is broken or made if it passes that length by 0.15 Å on both sides.", "film's_making": "The film is modelled by 8 cubic, periodic and stoichiometric cells of 174 atoms, with no surface and no hydrogen of their own. A learned potential cooled each from a melt, at 10 K/ps from 1,900 to 700 K, at no pressure. r²SCAN relaxed the cells to zero pressure, though a cube keeps a shear stress of about 1 GPa, and aged them: it put a vacancy (neutral, and +2) or a proton at each O, or a hydride beside each metal atom, relaxed, undid that and relaxed again, and kept any form that was over 0.04 eV lower with no O–O or metal–metal bond. A wider search can still find lower ones. A sputtered or ALD film isn't made so, and its structure may differ.", "known_errors": "At 14 sites of seven such defects in two compositions, r²SCAN's search was repeated with about twice the starts and paths. Two, of F and Cl in an O's place, found lower starts and hadn't ended. Of the others' 14 lowest barriers, eight stayed within 0.05 eV, and six fell, by 3 to 23%, so a lower hop is often missed. Converged again in cells four times as large, in r²SCAN at the lower cutoff, 13 barriers moved by 0.06 eV (root mean square; 4% of their mean), and one of them by about 20%. Another, which moves 26 atoms, didn't converge there. At the same structures, 94 r²SCAN barriers, none of them O₂'s, differed in VASP by 0.05 eV (root mean square; 4% of their mean), and the oxide ion's by 9%. Against the RPA at the same structures, 131 barriers of F, Cl, N₂ and the oxide ion differed by 8% in r²SCAN, 4% in HSE06, 5% in DD-PBE0 and 14% in HISS (root mean squares, over their mean of 1.3 eV). But 31 of a peroxide were on average 5% under the RPA's in r²SCAN, and 28% over it in HSE06, 33% in DD-PBE0 and 55% in HISS. These defects' prefactors weren't tested, and nor was the harmonic approximation.", "lab_check": "We know of no measured barrier or rate that is surely this defect's, so these values are unchecked.", "cell": {"atoms": "In12 Ga48 Zn12 O102", "side_Å": 12.87, "film's_density_g/cm³": 5.53}, "site": "cell 4, site 112, an O that was chosen at random, apart from its cell's others", "charges": [{"charge": "−2", "start": {"it_is": "an oxide ion", "its_anions": [{"atom": "O", "its_metals_(and_how_many_O_each_has)": "Ga at 1.90 Å (5 O), Ga at 1.92 Å (5 O), Zn at 1.93 Å (4 O)", "Bader_charge_e": -1.31}]}, "other_charges'_lowest_forms,_with_electrons_at_the_conduction_edge": {"0": {"away_Å": 1.5, "over_this_start,_with_that_move_but_no_barrier_eV": {"r²SCAN": 1.27, "HSE06": 1.65, "DD-PBE0": 2.59, "HISS": 2.44, "HSE06, relaxed": 1.71}}, "−1": {"away_Å": 0.1, "over_this_start,_with_that_move_but_no_barrier_eV": {"r²SCAN": 0.68, "HSE06": 1.09, "DD-PBE0": 1.6, "HISS": 1.68, "HSE06, relaxed": 1.13}}}, "search": "22 relaxations at neighbouring places, 20 NEBs and 24 saddles, some of which may be the same", "hops": [{"hop": "the spare oxide ion moves on", "the_spare's_place_moves,_whichever_O_takes_it,_by_Å": 3.27, "saddles_on_the_way": 4, "film's_change": {"furthest_move": "O by 1.67 Å", "move_over_0.5_Å": "4 O, 2 Zn and 1 Ga", "bonds_broken": "2 Ga–O and 1 Zn–O", "bonds_made": "3 Ga–O and 3 Zn–O"}, "saddle": {"its_unstable_mode_moves_most": "O", "moving_O's_metals": "Ga at 1.89 Å (5 O), Ga at 1.94 Å (5 O)", "atoms_within_3.5_Å_of_the_moving_O_xyz": "O 0.00 0.00 0.00; Ga 0.63 1.65 0.66; Ga -1.92 0.27 -0.05; O -1.26 2.06 -0.51; Ga -0.68 -1.43 1.94; O -1.81 0.01 1.83; Zn -0.39 1.52 -2.24; O 2.16 0.83 1.47; O -2.33 -1.45 -0.86; O 1.13 -1.81 2.13; O 0.16 -0.15 -3.21; Zn -1.23 -1.49 -2.58; O 1.86 -1.87 -1.88; O 0.15 2.68 2.16; O 1.60 3.08 -0.20", "imaginary_wavenumber_cm⁻¹": 133}, "end": {"it_is": "an oxide ion", "its_anions": [{"atom": "O", "its_metals_(and_how_many_O_each_has)": "Ga at 1.84 Å (5 O), Ga at 1.90 Å (5 O), Zn at 2.26 Å (5 O), Ga at 2.27 Å (5 O)", "Bader_charge_e": -1.31}]}, "end_over_the_start_eV": {"r²SCAN": 0.2, "HSE06": 0.32, "DD-PBE0": 0.37, "HISS": 0.52, "HSE06, relaxed": 0.32}, "barrier_eV": {"r²SCAN": 0.59, "HSE06": 0.67, "DD-PBE0": 0.71, "HISS": 0.86, "HSE06, relaxed": 0.68}, "barrier's_range_across_methods": {"eV": 0.27, "percent_of_their_mean": 38}, "zero-point_change_eV": -0.05, "rates": {"100 °C": {"prefactor_THz": 4.4, "log10_of_the_rate_per_second": {"r²SCAN": 4.7, "HSE06": 3.6, "DD-PBE0": 3.0, "HISS": 1.1, "HSE06, relaxed": 3.4}, "range_in_decades": 3.6}, "250 °C": {"prefactor_THz": 3.4, "log10_of_the_rate_per_second": {"r²SCAN": 6.9, "HSE06": 6.1, "DD-PBE0": 5.7, "HISS": 4.3, "HSE06, relaxed": 6.0}, "range_in_decades": 2.6}, "400 °C": {"prefactor_THz": 3.0, "log10_of_the_rate_per_second": {"r²SCAN": 8.1, "HSE06": 7.5, "DD-PBE0": 7.1, "HISS": 6.1, "HSE06, relaxed": 7.4}, "range_in_decades": 2.0}}}, {"hop": "the spare oxide ion moves on", "the_spare's_place_moves,_whichever_O_takes_it,_by_Å": 4.26, "saddles_on_the_way": 3, "film's_change": {"furthest_move": "O by 1.95 Å", "move_over_0.5_Å": "5 O, 2 Zn and 1 Ga", "bonds_broken": "1 In–O, 2 Ga–O and 1 Zn–O", "bonds_made": "2 Ga–O and 4 Zn–O"}, "saddle": {"its_unstable_mode_moves_most": "O", "moving_O's_metals": "Ga at 1.90 Å (5 O), Zn at 1.93 Å (4 O), Zn at 2.05 Å (5 O)", "atoms_within_3.5_Å_of_the_moving_O_xyz": "O 0.00 0.00 0.00; Ga -0.83 1.69 0.28; Zn 0.55 -1.02 1.55; Zn -0.66 0.08 -1.93; Ga 2.35 0.21 -0.71; O 2.25 0.37 1.15; O 1.39 0.06 -2.27; O -1.24 1.04 2.15; O -0.74 2.07 -1.63; O -2.54 -0.03 -1.07; Ga -2.33 -0.39 1.99; O -1.94 -2.05 1.25; O 0.39 2.98 0.84; O -0.76 -2.00 -2.42; In -2.38 -2.11 -0.85; Zn 1.74 2.11 1.84; O 0.99 -2.93 1.43; O 2.31 2.29 -1.26", "imaginary_wavenumber_cm⁻¹": 78}, "end": {"it_is": "an oxide ion", "its_anions": [{"atom": "O", "its_metals_(and_how_many_O_each_has)": "Ga at 1.91 Å (4 O), Ga at 1.93 Å (4 O), Zn at 2.04 Å (4 O), Zn at 2.19 Å (6 O)", "Bader_charge_e": -1.31}]}, "end_over_the_start_eV": {"r²SCAN": 0.47, "HSE06": 0.49, "DD-PBE0": 0.5, "HISS": 0.63, "HSE06, relaxed": 0.5}, "barrier_eV": {"r²SCAN": 0.75, "HSE06": 0.83, "DD-PBE0": 0.87, "HISS": 1.03, "HSE06, relaxed": 0.85}, "barrier's_range_across_methods": {"eV": 0.28, "percent_of_their_mean": 32}, "zero-point_change_eV": -0.05, "rates": {"100 °C": {"prefactor_THz": 2.5, "log10_of_the_rate_per_second": {"r²SCAN": 2.2, "HSE06": 1.1, "DD-PBE0": 0.6, "HISS": -1.6, "HSE06, relaxed": 1.0}, "range_in_decades": 3.8}, "250 °C": {"prefactor_THz": 2.0, "log10_of_the_rate_per_second": {"r²SCAN": 5.0, "HSE06": 4.3, "DD-PBE0": 3.9, "HISS": 2.3, "HSE06, relaxed": 4.1}, "range_in_decades": 2.7}, "400 °C": {"prefactor_THz": 1.8, "log10_of_the_rate_per_second": {"r²SCAN": 6.6, "HSE06": 6.0, "DD-PBE0": 5.7, "HISS": 4.5, "HSE06, relaxed": 5.9}, "range_in_decades": 2.1}}}], "barriers_of_the_other_hops_that_were_found,_in_r²SCAN_at_the_lower_cutoff_eV": [1.04, 1.17, 1.26]}, {"charge": "0", "start": {"it_is": "a peroxide ion", "bonds": ["O–O at 1.499 Å"], "its_anions": [{"atom": "O", "its_metals_(and_how_many_O_each_has)": "Zn at 1.96 Å (4 O), Ga at 2.08 Å (5 O)", "Bader_charge_e": -0.7}, {"atom": "O", "its_metals_(and_how_many_O_each_has)": "Ga at 1.88 Å (4 O), Zn at 2.08 Å (4 O)", "Bader_charge_e": -0.72}]}, "other_charges'_lowest_forms,_with_electrons_at_the_conduction_edge": {"−1": {"away_Å": 1.4, "over_this_start,_with_that_move_but_no_barrier_eV": {"r²SCAN": -0.59, "HSE06": -0.56, "DD-PBE0": -0.99, "HISS": -0.75, "HSE06, relaxed": -0.58}}, "−2": {"away_Å": 1.5, "over_this_start,_with_that_move_but_no_barrier_eV": {"r²SCAN": -1.27, "HSE06": -1.65, "DD-PBE0": -2.59, "HISS": -2.44, "HSE06, relaxed": -1.71}}}, "search": "36 relaxations at neighbouring places, 14 NEBs and 18 saddles, some of which may be the same", "hops": [{"hop": "the O–O bond passes to another pair of O", "saddles_on_the_way": 1, "film's_change": {"furthest_move": "O by 1.04 Å", "move_over_0.5_Å": "1 O and 1 Zn", "bonds_broken": "1 Ga–O", "bonds_made": "1 Ga–O"}, "saddle": {"its_unstable_mode_moves_most": "O", "bonds": ["O–O at 1.809 Å", "O–O at 2.048 Å"], "its_anions": [{"atom": "O", "its_metals_(and_how_many_O_each_has)": "Ga at 1.88 Å (5 O), Ga at 1.93 Å (5 O), Ga at 2.11 Å (5 O)", "Bader_charge_e": -1.01}, {"atom": "O", "its_metals_(and_how_many_O_each_has)": "Zn at 1.97 Å (4 O), Ga at 2.02 Å (5 O)", "Bader_charge_e": -0.65}, {"atom": "O", "its_metals_(and_how_many_O_each_has)": "Ga at 1.84 Å (4 O), Zn at 2.02 Å (4 O), Ga at 2.27 Å (5 O)", "Bader_charge_e": -1.08}], "moving_O's_metals": "Zn at 1.97 Å (4 O), Ga at 2.02 Å (5 O)", "atoms_within_3.5_Å_of_the_moving_O_xyz": "O 0.00 0.00 0.00; O -1.72 -0.45 -0.34; Zn 0.59 -1.78 0.62; Ga -0.62 0.54 -1.84; O 1.99 0.44 0.19; Ga 1.54 2.18 0.62; O -0.49 -1.19 -2.50; O 0.90 1.48 -2.22; Zn 2.45 0.19 -1.76; O -1.04 -2.64 1.35; O 1.85 -1.59 2.03; Ga -2.09 -1.92 -1.54; O 0.06 3.26 0.41; Ga -3.25 -0.25 0.73; O -0.97 1.85 2.69; Ga 2.52 0.08 2.36; O -2.25 1.30 -2.34", "imaginary_wavenumber_cm⁻¹": 316}, "end": {"it_is": "a peroxide ion", "bonds": ["O–O at 1.465 Å"], "its_anions": [{"atom": "O", "its_metals_(and_how_many_O_each_has)": "Ga at 2.04 Å (5 O), Zn at 2.07 Å (4 O)", "Bader_charge_e": -0.65}, {"atom": "O", "its_metals_(and_how_many_O_each_has)": "Ga at 1.87 Å (5 O), Ga at 1.91 Å (5 O)", "Bader_charge_e": -0.77}]}, "end_over_the_start_eV": {"r²SCAN": 0.36, "HSE06": 0.36, "DD-PBE0": 0.39, "HISS": 0.48, "HSE06, relaxed": 0.36}, "barrier_eV": {"r²SCAN": 0.86, "HSE06": 1.22, "DD-PBE0": 1.33, "HISS": 1.58, "HSE06, relaxed": 1.22}, "barrier's_range_across_methods": {"eV": 0.72, "percent_of_their_mean": 58}, "zero-point_change_eV": -0.07, "rates": {"100 °C": {"prefactor_THz": 84.0, "log10_of_the_rate_per_second": {"r²SCAN": 2.3, "HSE06": -2.5, "DD-PBE0": -4.0, "HISS": -7.4, "HSE06, relaxed": -2.6}, "range_in_decades": 9.8}, "250 °C": {"prefactor_THz": 61.0, "log10_of_the_rate_per_second": {"r²SCAN": 5.5, "HSE06": 2.1, "DD-PBE0": 1.0, "HISS": -1.4, "HSE06, relaxed": 2.0}, "range_in_decades": 7.0}, "400 °C": {"prefactor_THz": 53.0, "log10_of_the_rate_per_second": {"r²SCAN": 7.3, "HSE06": 4.6, "DD-PBE0": 3.8, "HISS": 1.9, "HSE06, relaxed": 4.6}, "range_in_decades": 5.4}}}], "barriers_of_the_other_hops_that_were_found,_in_r²SCAN_at_the_lower_cutoff_eV": [1.37, 1.82, 1.91, 1.96, 2.34, 2.53], "notes": ["In r²SCAN, HSE06, DD-PBE0, HISS and relaxed HSE06, another charge's lowest form lies under the top of every hop that was found, so it may sooner change its charge in a film that has free electrons. Doing so in place may take more."]}], "note_on_the_runs": "A run of rough relaxations has up to four, with the time of all and the steps of the longest.", "run_times": ["rough r²SCAN relaxations of a search, in our DFT code, 15 runs (175 atoms): 219 to 990 s each on 4 vCPUs (AMD EPYC, AMD EPYC 9755, Intel Xeon).", "rough r²SCAN bands, with their saddles and descents, in our DFT code, 34 runs (175 atoms): 351 to 3,807 s each on 4 vCPUs (AMD EPYC, AMD EPYC 9755, Intel Xeon).", "r²SCAN saddle search and single point, in our DFT code, 3 runs (175 atoms): 205 to 325 s each on 8 vCPUs (AMD EPYC).", "single points in HSE06, DD-PBE0, HISS, with the search for lower states, in our DFT code, 6 runs (175 atoms): 40 to 56 s each on one H100.", "HSE06 saddle search and single point, in our DFT code, 3 runs (175 atoms): 28 to 37 s each on one H100.", "r²SCAN relaxation and single point, in our DFT code, 3 runs (175 atoms): 191 to 552 s each on 8 vCPUs (AMD EPYC, Intel Xeon).", "HSE06 relaxation and single point, in our DFT code, 3 runs (175 atoms): 22 to 33 s each on one H100.", "the whole cell's rough r²SCAN force constants, by finite differences, in our DFT code, 6 runs (175 atoms): 183 to 224 s each on one H100.", "single points in r²SCAN, HSE06, DD-PBE0, HISS, with the search for lower states, in our DFT code, 2 runs (175 atoms): 43 to 60 s each on one H100."]}